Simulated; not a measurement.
{"formula": "KIn5Te8", "space_group": "C2/m", "property": "orbital make-up of the electronic states", "method": {"name": "r²SCAN+rVV10, with Löwdin's projections of the states", "program": "our DFT code", "known_error": "In our tests on 61 crystals, our DFT code and VASP agreed within 0.05 eV on a centre and 1 point on a share nine times in ten, but another choice of orbitals often changes a share by 10 to 60% of itself, and typically moves a centre by 0.1 eV, or by 0.3 for an early metal's d and 0.7 for a metal's p."}, "notes": ["Our DFT code projects the states on free atoms' orbitals, made orthogonal by Löwdin's method, and our own script averages over energy, so counts and shares are approximate.", "A shell's centre is the mean energy of the middle 80% of its filled states, over all its element's atoms, and its marks are the means around their 10% and 90% points. Its count includes its share of the bonds, so a formally empty shell has one too.", "Energies are from the valence-band top, and states are counted down to −17 eV. A shell may have gaps between its marks, so its centre is a mean and needn't be a level. Weight in a distant band can pull a mark far out, and the centre too.", "The shares of the highest filled and the lowest empty state are means over any states that are degenerate with them. Those within 0.3 eV can differ, since a flatter band nearby can outweigh that state.", "The rest of the states lies in shells that aren't named, such as most elements' outer s, or in no orbital, as between the atoms. Most metals' empty p shells aren't projected on, so their neighbours' counts and shares take in part of that weight.", "These states are calculated without spin–orbit coupling, which would split In 5p and Te 5p.", "The remaining notes are on the crystal's structure and ground state.", "Without spin–orbit coupling, a narrow gap in r²SCAN+rVV10 of a compound of Sb, Te, Hg or Tl can be too wide as well as too narrow."], "structure": {"cell": {"a": 21.483, "b": 4.266, "c": 10.588, "beta": 99.93}, "sites": [["K", "2a", 0, 0, 0], ["In", "2d", 0, 0.5, 0.5], ["In", "4i", 0.1304, 0, 0.3747], ["In", "4i", 0.2293, 0, 0.8441], ["Te", "4i", 0.0891, 0, 0.6114], ["Te", "4i", 0.2543, 0, 0.3418], ["Te", "4i", 0.3402, 0, 0.0396], ["Te", "4i", 0.4442, 0, 0.7443]], "relaxed_in": "r²SCAN+rVV10", "starting_structure": "a guess, made by putting other elements into another crystal's structure, and relaxing or resizing it with learned potentials"}, "values": {"filled_shells": {"K 3p": {"electrons_per_atom": 6.0, "centre_eV": -14.48, "lower_mark_eV": -14.5, "upper_mark_eV": -14.4}, "In 5s": {"electrons_per_atom": 1.1, "centre_eV": -5.69, "lower_mark_eV": -10.6, "upper_mark_eV": -3.4}, "In 5p": {"electrons_per_atom": 1.7, "centre_eV": null, "lower_mark_eV": null, "upper_mark_eV": -1.3}, "Te 5s": {"electrons_per_atom": 1.7, "centre_eV": -10.64, "lower_mark_eV": -11.6, "upper_mark_eV": -7.0}, "Te 5p": {"electrons_per_atom": 4.4, "centre_eV": -2.09, "lower_mark_eV": -4.9, "upper_mark_eV": -0.5}}, "shares_within_0.3_eV_of_the_valence_band_top_percent": {"Te 5p": 95, "In 5p": 3, "In 5s": 1, "Te 5s": 1, "the rest": 2}, "shares_within_0.3_eV_of_the_conduction_band_bottom_percent": {"Te 5p": 45, "In 5s": 40, "In 5p": 6, "Te 5s": 4, "the rest": 6}, "shares_of_the_highest_filled_state_percent": {"Te 5p": 96, "In 5p": 2, "Te 5s": 1, "the rest": 1}, "shares_of_the_lowest_empty_state_percent": {"Te 5p": 44, "In 5s": 41, "In 5p": 4, "Te 5s": 4, "the rest": 6}}, "ground_state": {"method": "r²SCAN+rVV10", "program": "our DFT code", "energy_above_hull_meV_per_atom": 35, "magnetic_order": "none"}, "notes_on_the_results": {"notes": ["Part of In 5p lies far down, among the s bands, which pull its lower mark down to −11.0 eV, and can pull its centre too, which comes out at −4.53 eV, so neither is given as a value.", "The highest energy at which K 3p holds most of the states is −14.42 eV, and the next band begins 2.25 eV above that."]}, "run_times": {"this_property": ["Our DFT code, r²SCAN+rVV10 single point with density of states (14 atoms, 147 k-points, 1,014-point k-mesh for the density of states): 2.2 min on 16 vCPUs (Intel Xeon)."]}}